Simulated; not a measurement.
{"material": "P-4m2 HgCdTe₂(100) [zincblende (110)] on Fd-3m ZnAl₂O₄(110)", "family": "junctions of semiconductors and insulators", "design": {"substrate": "ZnAl2O4", "film": "HgCdTe2", "fit": 1}, "method": "One abrupt interface between two stoichiometric slabs in vacuum, at 0 K, with the film strained to the substrate. Indices are on the axes of each space group's standard setting. Each crystal was relaxed beforehand in r²SCAN+rVV10 in VASP. The learned potential PET-MAD ranked its faces and endings, and with D3 chose the arrangement, and but for magnetic metals and some other magnets set the film's thinning and inner displacements and each slab's far face, which DFT holds as they are. r²SCAN+rVV10 in our DFT code (PAW, 480 eV, dipole correction) relaxed up to 6 Å on each side of the interface, and the same atoms of each slab alone, for up to three pairs of endings. The values are those of the pair with the highest work of separation less the cost of its two cuts, which is the potential's less what the bare slabs gain in DFT. Band edges are those of the unstrained bulk crystals in HSE06, plus any spin–orbit shift from r²SCAN in VASP, lined up by the atoms' potentials in each slab's middle, and followed to the interface along any field there.", "check_against_measurements": {"summary": "The valence offsets were compared with published measurements on 103 pairs, whatever face was measured, and the conduction offsets on 40, many of them derived from measured gaps. They were 0.91 and 0.93 eV off (root mean square). Half of the valence offsets were within 0.38 eV, but 19 missed by over 1 eV, and the worst by 3.9 eV. Sorted afterwards, those with a face that is said to be made neutral by a partly filled plane, or with a warning of a field, did no better than predicting no change, and those with a gap of over 6 eV were about 1.2 eV off. The work and the dipole are unchecked. About a fifth of the library was added after this comparison: most of its magnets, ordered alloys and semimetals, every crystal of over 24 atoms, and those with Pr, Nd or a noble gas.", "properties": {"valence offset": {"bar": "missed, with a mean error in a change of 0.92 eV, against a bar of 0.35 and 1.76 for predicting no change", "least_change_taken_as_resolved": "0.95 eV"}, "conduction offset": {"bar": "missed, with a mean error in a change of 0.70 eV, against a bar of 0.35 and 1.42 for predicting no change", "least_change_taken_as_resolved": "0.95 eV"}}}, "known_limit": "Our DFT code often warns that a k-mesh, which is shifted off Γ, lacks the crystal's symmetry. For 107 bulk crystals with that warning, the HSE06 gaps were within 0.1 eV of VASP's. Its effect on the slabs is untested.", "warnings": ["Spin–orbit coupling may close or invert HgCdTe₂'s gap, which these edges don't allow for, so they may be out by a few tenths of an eV.", "Under this face, HgCdTe₂'s ordered cell has planes with unlike shares of Hg and Cd, where a random alloy's are alike. So its bare levels and the values belong to this ordering and ending, and needn't be the alloy's.", "HgCdTe₂ is a small ordered cell, which stands for a crystal whose mixed atoms are usually disordered. Its gap and band edges may differ from a random one's by a few tenths of an eV.", "Nothing tests how far the two crystals would react in time, or whether this interface could be grown. Other faces, endings or oxygen contents can give very different values."], "caution": "Some of these results are doubtful; see the notes after them.", "substrate": {"formula": "ZnAl2O4", "space_group": "Fd-3m", "lattice_lengths_A": [8.061, 8.061, 8.061], "face": "(110)", "cells_in_the_ending": 1, "outer_planes_before_relaxing": "AlO, O at 0.3 Å, Zn₂Al₂O₄ at 1.6 Å, Al₂O₂ at 2.9 Å (the cut goes through a plane of Al₂O₂, and leaves it partly filled, with AlO)", "on_the_relaxed_bare_face": "each element's outermost atom lies at a depth of 0.0 Å for O, 0.5 Å for Al and 1.3 Å for Zn", "hse06_gap_eV": 6.04, "r2scan_rvv10_gap_without_spin_orbit_coupling_eV": 4.76, "spin_orbit_coupling_included": true, "bare_ionisation_energy_eV": 8.57, "bare_electron_affinity_eV": 2.53}, "film": {"formula": "HgCdTe2", "space_group": "P-4m2", "lattice_lengths_A": [4.609, 4.609, 6.555], "face": "(100)", "cells_in_the_ending": 1, "outer_planes_before_relaxing": "CdTe, HgTe at 2.3 Å", "on_the_relaxed_bare_face": "each element's outermost atom lies at a depth of 0.0 Å for Te, 0.8 Å for Cd and 2.4 Å for Hg", "note": "The lattice lengths are the unstrained crystal's, and the bare levels the strained film's.", "hse06_gap_eV": 0.43, "r2scan_rvv10_gap_without_spin_orbit_coupling_eV": 0.29, "spin_orbit_coupling_included": true, "bare_ionisation_energy_eV": 5.11, "bare_electron_affinity_eV": 4.68}, "fit": "3 cells of HgCdTe₂(100) on 2 of ZnAl₂O₄(110), with [011] along [001], in 91.9 Å² and 256 atoms; the film is strained by +1.0% and +0.4% in the plane and −0.4% along its normal", "values": {"valence_offset_eV": 2.7, "conduction_offset_eV": -2.91, "work_of_separation_J_per_m2": 0.53, "shortest_distance_across_A": 2.18, "interface_dipole_eV": -0.76, "alignment": "straddling (type I), with the lower conduction edge in HgCdTe₂ and the higher valence edge in HgCdTe₂"}, "standard_errors": {}, "definitions": {"valence_offset_eV": "The film's valence edge less the substrate's.", "conduction_offset_eV": "The film's conduction edge less the substrate's.", "work_of_separation_J_per_m2": "The energy to part the interface into two relaxed slabs, with the film still strained.", "shortest_distance_across_A": "The shortest distance between an atom of the substrate and one of the film.", "interface_dipole_eV": "How far joining raises the film's levels against the substrate's, from where a common vacuum level puts them."}, "search": ["the learned potential PET-MAD, with D3's dispersion, relaxed 32 placings of 2 pairs of endings, and has a work of separation of 0.53 J/m² for this one", "ZnAl₂O₄ ends, before relaxing and in one cell of its face, in AlO, O at 0.3 Å, Zn₂Al₂O₄ at 1.6 Å, Al₂O₂ at 2.9 Å (the cut goes through a plane of Al₂O₂, and leaves it partly filled, with AlO)", "HgCdTe₂ ends, before relaxing and in one cell of its face, in CdTe, HgTe at 2.3 Å", "HgCdTe₂'s indices are on its ordered cell's axes, and its (100) is the (110) face of its parent zincblende"], "other_endings": ["in the same DFT with HgCdTe₂ ending in HgTe, CdTe at 2.3 Å, which ranks 0.11 J/m² behind: valence offset +2.67 eV, conduction offset −2.93 eV, dipole −0.68 eV and work of separation 0.42 J/m², with a bare ionisation energy of 5.21 eV for HgCdTe₂ and Hg–O nearest across (its joined cell's furthest atom, of Hg, moved 1.09 Å)"], "bonding": "shortest distance across 2.18 Å (Cd–O, the film's atom first); contacts within 1.17 times their covalent radii and 0.7 Å of both atoms' shortest: Cd–O 3.3 per nm² at 2.18–2.41 Å, Te–Al 1.1 per nm² at 2.63 Å, Te–Zn 1.1 per nm² at 2.75 Å, Cd–Zn 1.1 per nm² at 2.77 Å", "structure": {"cell_A": [[0.0, 8.061, 0.0], [-11.4, 0.0, 0.0], [0.0, 0.0, 56.0]], "symbols": "O Al O Zn Zn Al Al O O O O O O Al Al O O Zn Zn Al Al O O O O O O Al Al O O Zn Zn Al Al O O O O O O Al Al O O Zn Zn Al Al O O O O O O Al Al O O Zn Zn Al Al O O O O O O Al Al O O Zn Zn Al Al O O O O O O Al Al O O Zn Zn Al Al O O O O O Al O O Al O Zn Zn Al Al O O O O O O Al Al O O Zn Zn Al Al O O O O O O Al Al O O Zn Zn Al Al O O O O O O Al Al O O Zn Zn Al Al O O O O O O Al Al O O Zn Zn Al Al O O O O O O Al Al O O Zn Zn Al Al O O O O O O Al Al O O Zn Zn Al Al O O O O O Al O Hg Te Cd Te Hg Te Cd Te Hg Te Cd Te Hg Te Cd Te Hg Te Cd Te Hg Te Cd Te Hg Te Cd Te Hg Te Cd Te Hg Te Cd Te Hg Te Cd Te Hg Te Cd Te Hg Te Cd Te Hg Te Cd Te Hg Te Cd Te Hg Te Cd Te", "substrate_atoms": 196, "positions_from_the_learned_potential_A": [[-2.83, 4.61, 6.62], [-2.85, 3.01, 7.15], [-2.85, 1.2, 7.1], [-2.85, 5.99, 7.92], [-5.7, 3.91, 8.5], [-4.13, 0.88, 8.44], [-1.57, 0.88, 8.44], [-1.53, 2.83, 8.38], [-1.37, 7.19, 8.37], [-4.17, 2.83, 8.37], [-4.33, 7.19, 8.37], [-2.85, 1.16, 9.72], [-5.7, 0.92, 9.43], [-5.7, 7.0, 9.57], [-2.85, 3.04, 9.84], [-2.85, 4.9, 9.88], [-5.7, 5.15, 9.88], [-5.7, 1.97, 11.14], [-2.85, 7.97, 11.22], [-1.44, 5.07, 11.15], [-4.26, 5.07, 11.15], [-4.46, 6.94, 11.16], [-4.14, 3.13, 11.18], [-1.24, 6.94, 11.16], [-1.56, 3.14, 11.19], [-5.7, 5.15, 12.42], [-2.85, 4.92, 12.42], [-2.85, 3.02, 12.58], [-5.7, 7.05, 12.58], [-5.7, 0.89, 12.75], [-2.85, 1.12, 12.75], [-2.85, 6.05, 14.01], [-5.7, 4.03, 14.01], [-4.28, 1.01, 14.01], [-1.42, 1.01, 14.01], [-1.59, 2.91, 14.01], [-1.26, 7.17, 14.01], [-4.11, 2.91, 14.01], [-4.44, 7.17, 14.01], [-2.85, 1.12, 15.27], [-5.7, 0.89, 15.27], [-5.7, 7.05, 15.43], [-2.85, 3.02, 15.43], [-2.85, 4.92, 15.6], [-5.7, 5.15, 15.6], [-5.7, 2.02, 16.86], [-2.85, 0.0, 16.86], [-1.42, 5.04, 16.86], [-4.28, 5.04, 16.86], [-4.44, 6.94, 16.86], [-4.11, 3.14, 16.86], [-1.26, 6.94, 16.86], [-1.59, 3.14, 16.86], [-5.7, 5.15, 18.12], [-2.85, 4.92, 18.12], [-2.85, 3.02, 18.28], [-5.7, 7.05, 18.28], [-5.7, 0.89, 18.45], [-2.85, 1.12, 18.45], [-2.85, 6.05, 19.71], [-5.7, 4.03, 19.71], [-4.28, 1.01, 19.71], [-1.42, 1.01, 19.71], [-1.59, 2.91, 19.71], [-1.26, 7.17, 19.71], [-4.11, 2.91, 19.71], [-4.44, 7.17, 19.71], [-2.85, 1.12, 20.97], [-5.7, 0.89, 20.97], [-5.7, 7.05, 21.13], [-2.85, 3.02, 21.13], [-2.85, 4.92, 21.3], [-5.7, 5.15, 21.3], [-5.7, 1.99, 22.59], [-2.85, 7.96, 22.46], [-1.42, 5.05, 22.55], [-4.28, 5.04, 22.57], [-4.46, 6.93, 22.57], [-4.14, 3.13, 22.51], [-1.24, 6.93, 22.55], [-1.57, 3.14, 22.5], [-5.7, 5.11, 23.88], [-2.84, 4.9, 23.82], [-2.84, 3.01, 23.85], [-5.67, 6.99, 24.12], [-5.72, 1.0, 24.34], [-2.89, 1.12, 23.96], [-2.79, 6.02, 25.48], [-5.69, 4.08, 25.53], [-4.14, 0.94, 25.27], [-1.56, 0.91, 25.23], [-1.53, 2.74, 25.18], [-1.35, 7.23, 25.29], [-4.11, 2.94, 25.27], [-4.31, 7.22, 25.33], [-2.9, 1.26, 26.6], [-2.77, 3.09, 26.52], [-1.75, 4.6, 26.7], [-8.53, 4.61, 6.62], [-8.55, 3.01, 7.15], [-8.55, 1.2, 7.1], [-8.55, 5.99, 7.92], [-0.0, 3.91, 8.5], [-9.83, 0.88, 8.44], [-7.27, 0.88, 8.44], [-7.23, 2.83, 8.38], [-7.07, 7.19, 8.37], [-9.87, 2.83, 8.37], [-10.03, 7.19, 8.37], [-8.55, 1.16, 9.72], [-11.4, 0.92, 9.43], [-11.4, 7.0, 9.57], [-8.55, 3.04, 9.84], [-8.55, 4.9, 9.88], [-11.4, 5.15, 9.88], [-0.0, 1.97, 11.14], [-8.55, 7.97, 11.22], [-7.14, 5.07, 11.15], [-9.96, 5.07, 11.15], [-10.16, 6.94, 11.16], [-9.84, 3.13, 11.18], [-6.94, 6.94, 11.16], [-7.26, 3.14, 11.19], [0.0, 5.15, 12.42], [-8.55, 4.92, 12.42], [-8.55, 3.02, 12.58], [0.0, 7.05, 12.58], [0.0, 0.89, 12.75], [-8.55, 1.12, 12.75], [-8.55, 6.05, 14.01], [0.0, 4.03, 14.01], [-9.98, 1.01, 14.01], [-7.12, 1.01, 14.01], [-7.29, 2.91, 14.01], [-6.96, 7.17, 14.01], [-9.81, 2.91, 14.01], [-10.14, 7.17, 14.01], [-8.55, 1.12, 15.27], [0.0, 0.89, 15.27], [0.0, 7.05, 15.43], [-8.55, 3.02, 15.43], [-8.55, 4.92, 15.6], [0.0, 5.15, 15.6], [0.0, 2.02, 16.86], [-8.55, 0.0, 16.86], [-7.12, 5.04, 16.86], [-9.98, 5.04, 16.86], [-10.14, 6.94, 16.86], [-9.81, 3.14, 16.86], [-6.96, 6.94, 16.86], [-7.29, 3.14, 16.86], [0.0, 5.15, 18.12], [-8.55, 4.92, 18.12], [-8.55, 3.02, 18.28], [0.0, 7.05, 18.28], [0.0, 0.89, 18.45], [-8.55, 1.12, 18.45], [-8.55, 6.05, 19.71], [0.0, 4.03, 19.71], [-9.98, 1.01, 19.71], [-7.12, 1.01, 19.71], [-7.29, 2.91, 19.71], [-6.96, 7.17, 19.71], [-9.81, 2.91, 19.71], [-10.14, 7.17, 19.71], [-8.55, 1.12, 20.97], [0.0, 0.89, 20.97], [0.0, 7.05, 21.13], [-8.55, 3.02, 21.13], [-8.55, 4.92, 21.3], [0.0, 5.15, 21.3], [-0.0, 2.0, 22.57], [-8.55, 8.0, 22.5], [-7.11, 5.05, 22.56], [-9.99, 5.04, 22.56], [-10.14, 6.93, 22.56], [-9.83, 3.14, 22.56], [-6.95, 6.94, 22.57], [-7.27, 3.14, 22.56], [-11.4, 5.13, 23.86], [-8.55, 4.9, 23.81], [-8.56, 3.06, 23.95], [-11.4, 7.01, 24.08], [-11.38, 0.92, 24.22], [-8.55, 1.21, 24.02], [-8.52, 6.05, 25.37], [-0.15, 4.08, 25.48], [-9.88, 0.94, 25.27], [-7.28, 0.9, 25.31], [-7.32, 2.93, 25.52], [-7.01, 7.2, 25.32], [-9.92, 2.88, 25.5], [-10.07, 7.21, 25.33], [-8.59, 0.91, 26.58], [-8.65, 3.3, 26.75], [-8.84, 5.03, 26.98], [-9.42, 4.29, 48.61], [-8.27, 6.7, 49.38], [-9.11, 7.9, 46.96], [-8.16, 2.52, 46.88], [-9.16, 3.92, 44.61], [-8.2, 6.6, 44.6], [-9.14, 7.96, 42.31], [-8.17, 2.57, 42.31], [-9.16, 3.92, 40.02], [-8.2, 6.6, 40.01], [-9.14, 7.96, 37.72], [-8.17, 2.57, 37.72], [-9.16, 3.92, 35.43], [-8.2, 6.6, 35.43], [-9.14, 7.96, 33.13], [-8.17, 2.57, 33.13], [-9.12, 4.19, 30.94], [-8.29, 6.78, 30.63], [-9.28, 7.08, 27.84], [-8.47, 2.23, 29.13], [-1.82, 1.61, 48.61], [-0.67, 4.02, 49.38], [-1.51, 5.21, 46.96], [-0.56, 7.89, 46.88], [-1.56, 1.23, 44.61], [-0.6, 3.91, 44.6], [-1.54, 5.28, 42.31], [-0.57, 7.94, 42.31], [-1.56, 1.23, 40.02], [-0.6, 3.91, 40.01], [-1.54, 5.28, 37.72], [-0.57, 7.94, 37.72], [-1.56, 1.23, 35.43], [-0.6, 3.91, 35.43], [-1.54, 5.28, 33.13], [-0.57, 7.94, 33.13], [-1.0, 1.25, 30.71], [-0.65, 4.06, 30.77], [-1.73, 5.61, 28.64], [-0.47, 8.06, 28.33], [-5.62, 6.98, 48.61], [-4.47, 1.33, 49.38], [-5.31, 2.53, 46.96], [-4.36, 5.21, 46.88], [-5.36, 6.61, 44.61], [-4.4, 1.22, 44.6], [-5.34, 2.59, 42.31], [-4.37, 5.26, 42.31], [-5.36, 6.61, 40.02], [-4.4, 1.22, 40.01], [-5.34, 2.59, 37.72], [-4.37, 5.26, 37.72], [-5.36, 6.61, 35.43], [-4.4, 1.22, 35.43], [-5.34, 2.59, 33.13], [-4.37, 5.26, 33.13], [-5.59, 6.87, 31.17], [-4.11, 1.16, 30.96], [-5.77, 2.67, 29.37], [-4.69, 4.78, 28.0]], "relaxed_positions_A": [[-2.83, 4.61, 6.62], [-2.85, 3.01, 7.15], [-2.85, 1.2, 7.1], [-2.85, 5.99, 7.92], [-5.7, 3.91, 8.5], [-4.13, 0.88, 8.44], [-1.57, 0.88, 8.44], [-1.53, 2.83, 8.38], [-1.37, 7.19, 8.37], [-4.17, 2.83, 8.37], [-4.33, 7.19, 8.37], [-2.85, 1.16, 9.72], [-5.7, 0.92, 9.43], [-5.7, 7.0, 9.57], [-2.85, 3.04, 9.84], [-2.85, 4.9, 9.88], [-5.7, 5.15, 9.88], [-5.7, 1.97, 11.14], [-2.85, 7.97, 11.22], [-1.44, 5.07, 11.15], [-4.26, 5.07, 11.15], [-4.46, 6.94, 11.16], [-4.14, 3.13, 11.18], [-1.24, 6.94, 11.16], [-1.56, 3.14, 11.19], [-5.7, 5.15, 12.42], [-2.85, 4.92, 12.42], [-2.85, 3.02, 12.58], [-5.7, 7.05, 12.58], [-5.7, 0.89, 12.75], [-2.85, 1.12, 12.75], [-2.85, 6.05, 14.01], [-5.7, 4.03, 14.01], [-4.28, 1.01, 14.01], [-1.42, 1.01, 14.01], [-1.59, 2.91, 14.01], [-1.26, 7.17, 14.01], [-4.11, 2.91, 14.01], [-4.44, 7.17, 14.01], [-2.85, 1.12, 15.27], [-5.7, 0.89, 15.27], [-5.7, 7.05, 15.43], [-2.85, 3.02, 15.43], [-2.85, 4.92, 15.6], [-5.7, 5.15, 15.6], [-5.7, 2.02, 16.86], [-2.85, 0.0, 16.86], [-1.42, 5.04, 16.86], [-4.28, 5.04, 16.86], [-4.44, 6.94, 16.86], [-4.11, 3.14, 16.86], [-1.26, 6.94, 16.86], [-1.59, 3.14, 16.86], [-5.7, 5.15, 18.12], [-2.85, 4.92, 18.12], [-2.85, 3.02, 18.28], [-5.7, 7.05, 18.28], [-5.7, 0.89, 18.45], [-2.85, 1.12, 18.45], [-2.85, 6.05, 19.71], [-5.7, 4.03, 19.71], [-4.28, 1.01, 19.71], [-1.42, 1.01, 19.71], [-1.59, 2.91, 19.71], [-1.26, 7.17, 19.71], [-4.11, 2.91, 19.71], [-4.44, 7.17, 19.71], [-2.85, 1.12, 20.97], [-5.7, 0.89, 20.97], [-5.7, 7.05, 21.13], [-2.85, 3.02, 21.13], [-2.85, 4.92, 21.3], [-5.7, 5.15, 21.3], [-5.7, 1.99, 22.6], [-2.85, 7.96, 22.47], [-1.42, 5.05, 22.56], [-4.28, 5.04, 22.57], [-4.46, 6.93, 22.57], [-4.14, 3.14, 22.51], [-1.24, 6.93, 22.55], [-1.57, 3.14, 22.5], [-5.7, 5.12, 23.88], [-2.84, 4.9, 23.82], [-2.85, 3.01, 23.86], [-5.67, 6.99, 24.13], [-5.72, 0.99, 24.34], [-2.89, 1.12, 23.97], [-2.8, 6.01, 25.5], [-5.69, 4.08, 25.54], [-4.14, 0.94, 25.28], [-1.56, 0.9, 25.24], [-1.52, 2.74, 25.18], [-1.35, 7.22, 25.29], [-4.1, 2.95, 25.29], [-4.31, 7.21, 25.33], [-2.89, 1.25, 26.61], [-2.76, 3.07, 26.52], [-1.77, 4.59, 26.73], [-8.53, 4.61, 6.62], [-8.55, 3.01, 7.15], [-8.55, 1.2, 7.1], [-8.55, 5.99, 7.92], [-0.0, 3.91, 8.5], [-9.83, 0.88, 8.44], [-7.27, 0.88, 8.44], [-7.23, 2.83, 8.38], [-7.07, 7.19, 8.37], [-9.87, 2.83, 8.37], [-10.03, 7.19, 8.37], [-8.55, 1.16, 9.72], [-11.4, 0.92, 9.43], [-11.4, 7.0, 9.57], [-8.55, 3.04, 9.84], [-8.55, 4.9, 9.88], [-11.4, 5.15, 9.88], [-0.0, 1.97, 11.14], [-8.55, 7.97, 11.22], [-7.14, 5.07, 11.15], [-9.96, 5.07, 11.15], [-10.16, 6.94, 11.16], [-9.84, 3.13, 11.18], [-6.94, 6.94, 11.16], [-7.26, 3.14, 11.19], [0.0, 5.15, 12.42], [-8.55, 4.92, 12.42], [-8.55, 3.02, 12.58], [0.0, 7.05, 12.58], [0.0, 0.89, 12.75], [-8.55, 1.12, 12.75], [-8.55, 6.05, 14.01], [0.0, 4.03, 14.01], [-9.98, 1.01, 14.01], [-7.12, 1.01, 14.01], [-7.29, 2.91, 14.01], [-6.96, 7.17, 14.01], [-9.81, 2.91, 14.01], [-10.14, 7.17, 14.01], [-8.55, 1.12, 15.27], [0.0, 0.89, 15.27], [0.0, 7.05, 15.43], [-8.55, 3.02, 15.43], [-8.55, 4.92, 15.6], [0.0, 5.15, 15.6], [0.0, 2.02, 16.86], [-8.55, 0.0, 16.86], [-7.12, 5.04, 16.86], [-9.98, 5.04, 16.86], [-10.14, 6.94, 16.86], [-9.81, 3.14, 16.86], [-6.96, 6.94, 16.86], [-7.29, 3.14, 16.86], [0.0, 5.15, 18.12], [-8.55, 4.92, 18.12], [-8.55, 3.02, 18.28], [0.0, 7.05, 18.28], [0.0, 0.89, 18.45], [-8.55, 1.12, 18.45], [-8.55, 6.05, 19.71], [0.0, 4.03, 19.71], [-9.98, 1.01, 19.71], [-7.12, 1.01, 19.71], [-7.29, 2.91, 19.71], [-6.96, 7.17, 19.71], [-9.81, 2.91, 19.71], [-10.14, 7.17, 19.71], [-8.55, 1.12, 20.97], [0.0, 0.89, 20.97], [0.0, 7.05, 21.13], [-8.55, 3.02, 21.13], [-8.55, 4.92, 21.3], [0.0, 5.15, 21.3], [-0.0, 2.0, 22.58], [-8.55, 8.0, 22.51], [-7.11, 5.05, 22.56], [-9.98, 5.04, 22.56], [-10.14, 6.93, 22.56], [-9.83, 3.14, 22.56], [-6.95, 6.94, 22.57], [-7.27, 3.14, 22.56], [-11.4, 5.12, 23.86], [-8.55, 4.9, 23.81], [-8.56, 3.05, 23.96], [-11.4, 7.0, 24.09], [-11.38, 0.9, 24.22], [-8.56, 1.2, 24.02], [-8.51, 6.03, 25.37], [-0.14, 4.08, 25.5], [-9.88, 0.93, 25.28], [-7.29, 0.9, 25.31], [-7.31, 2.92, 25.52], [-7.01, 7.2, 25.32], [-9.92, 2.88, 25.48], [-10.07, 7.2, 25.33], [-8.6, 0.93, 26.58], [-8.65, 3.26, 26.75], [-8.84, 5.0, 26.98], [-9.42, 4.31, 48.6], [-8.28, 6.72, 49.38], [-9.11, 7.92, 46.96], [-8.16, 2.54, 46.88], [-9.16, 3.94, 44.6], [-8.2, 6.62, 44.6], [-9.14, 7.98, 42.31], [-8.18, 2.59, 42.31], [-9.16, 3.94, 40.01], [-8.2, 6.62, 40.01], [-9.14, 7.98, 37.72], [-8.18, 2.59, 37.72], [-9.16, 3.94, 35.42], [-8.2, 6.62, 35.42], [-9.14, 7.98, 33.13], [-8.18, 2.59, 33.13], [-9.08, 4.23, 30.93], [-8.28, 6.82, 30.64], [-9.29, 7.05, 27.83], [-8.45, 2.24, 29.16], [-1.82, 1.62, 48.6], [-0.68, 4.03, 49.38], [-1.51, 5.23, 46.96], [-0.56, 7.91, 46.88], [-1.56, 1.25, 44.6], [-0.6, 3.93, 44.6], [-1.54, 5.29, 42.31], [-0.58, 7.96, 42.31], [-1.56, 1.25, 40.01], [-0.6, 3.93, 40.01], [-1.54, 5.29, 37.72], [-0.58, 7.96, 37.72], [-1.56, 1.25, 35.42], [-0.6, 3.93, 35.42], [-1.54, 5.29, 33.13], [-0.58, 7.96, 33.13], [-0.92, 1.28, 30.7], [-0.64, 4.09, 30.76], [-1.81, 5.61, 28.65], [-0.48, 8.05, 28.32], [-5.62, 7.0, 48.6], [-4.48, 1.35, 49.38], [-5.31, 2.54, 46.96], [-4.36, 5.22, 46.88], [-5.36, 6.62, 44.6], [-4.4, 1.24, 44.6], [-5.34, 2.61, 42.31], [-4.38, 5.27, 42.31], [-5.36, 6.62, 40.01], [-4.4, 1.24, 40.01], [-5.34, 2.61, 37.72], [-4.38, 5.27, 37.72], [-5.36, 6.62, 35.42], [-4.4, 1.24, 35.42], [-5.34, 2.61, 33.13], [-4.38, 5.27, 33.13], [-5.59, 6.93, 31.2], [-4.1, 1.19, 30.95], [-5.76, 2.71, 29.37], [-4.75, 4.86, 28.0]], "largest_force_eV_per_A": 0.039}, "notes_on_the_results": {"warnings": ["ZnAl₂O₄'s bare levels, and so the dipole, are those of its partly filled plane, and may be far from a real surface's. So may the line-up, where the crystals hardly bond."]}, "run_times": ["structure search with the learned potential PET-MAD and D3 (256 atoms): 953 s on 16 vCPUs (AMD EPYC).", "r²SCAN+rVV10 potentials and edges of a bulk crystal in our DFT code, 2 runs (4 to 14 atoms): 4 to 7 s each on 16 vCPUs (AMD EPYC).", "HSE06 band edges of a bulk crystal in our DFT code, 2 runs (4 to 14 atoms): 8 to 9 s each on 16 vCPUs (AMD EPYC).", "r²SCAN+rVV10 relaxation of a slab in our DFT code, 5 runs (60 to 256 atoms): 58 to 602 s each on 16 vCPUs (AMD EPYC, Intel Xeon).", "r²SCAN+rVV10 single point of a slab in our DFT code, 5 runs (60 to 256 atoms): 65 to 666 s each on 16 vCPUs (AMD EPYC, Intel Xeon)."]}